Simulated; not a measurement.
{"reaction": "W(CH3)6 + HCl → W(CH3)5Cl + CH4", "what": "Protolysis in the gas: the Cl of HCl takes the place of CH3 on W, and that leaves with its H.", "about": "One reaction of two uncharged molecules in the gas. The first is a precursor for atomic layer or chemical vapour deposition, a fragment of one or the product of its earlier exchanges, and the other a co-reactant, etchant, by-product or radical that it may meet. Such reactions run where doses overlap, and are only analogues of those on a surface. The reaction was listed by rule, so the same pair may react faster in another way, and its molecules may never have been made. Each is taken as a monomer, though some, such as BH3 and many of Al's, dimerise. Formulas show which atoms are joined, and no multiple bonds.", "method": {"program": "PySCF 2.15.1, in Gaussian basis sets with density fitting. Elements beyond Kr have scalar-relativistic core potentials, and lighter ones no relativity.", "search": "The learned potential OrbMol-v2 searched each molecule's shapes, conformers and spins. It sought the path from random guesses with the bonds half made, and by drawing the free molecules together, and followed each saddle down on both sides. Isomers of one complex are taken to interconvert freely.", "structures": "The lowest few forms of each molecule and the lowest path's saddles were relaxed in ωB97X-D3(BJ), in def2-TZVP with def2-SVP on C and H. So were that path's intermediates, and the reactants' complex and the deepest one where the potential binds them by over 34 kJ/mol, in one whole spin. That functional also gave the harmonic vibrations (by finite differences), the dipoles, the Mayer bond orders and the Hirshfeld charges, whose free atoms are spherical, spin-restricted Hartree–Fock ones.", "energies": "Single points on those structures in def2-TZVPD, with no counterpoise correction. ωB97M-V is the main method, and each molecule has the spin that is lowest in it. Open shells are unrestricted, and so is a singlet saddle, pair's complex or molecule with a partly filled d shell, where ωB97X-D3(BJ) finds that lower. Those states were tested for stability only in that functional, from which the others start. The d⁰ molecules of Cr, Ru and Os were tested too, unless a doubt says otherwise, but are taken as open shells only where all four functionals prefer that by 8 kJ/mol or more, since exact exchange favours it. Other singlet molecules are restricted and untested. r²SCAN has no exact exchange, and usually puts barriers too low. Spin–orbit coupling is left out, but for the levels of free O, OH and halogen atoms, which are from separate first-order PBE0 runs in our DFT code.", "CCSD(T)": "On restricted Hartree–Fock orbitals with a frozen core, in def2-TZVPP, plus MP2's change on going to def2-QZVPP. It isn't extrapolated to a complete basis. Transition metals' outer s and p shells, and the d shells of Ga to Br and In to I, are correlated in these valence bases with no counterpoise correction, which overbinds their saddles and complexes (by up to 26 kJ/mol, or 39%, in a few tests in MP2).", "thermal_terms": "Ideal gases at 1 bar, of rigid rotors with unscaled harmonic vibrations, each in one conformer. The entropy of modes under about 100 cm⁻¹ is damped by Grimme's formula. All the methods share these terms.", "rates": "Transition-state theory from the free reactants over each saddle, with Eckart's tunnelling. That is in series with their meeting, as hard spheres 5 Å across, and with the products' parting, by detailed balance with such a meeting (or for a single product, with its falling apart at kT/h). They're forward rates, in the limit of high pressure, with any complex in a steady state. An error of 10 kJ/mol changes one eightfold at 300 °C. The shared entropies' error can be tenfold too, and isn't in the spread."}, "known_errors": ["Against measurements on small molecules, ωB97M-V missed three of our five marks. Its reaction enthalpies are off by 7 kJ/mol on average (8%) in 27 cases with no transition metal, which passed, and by 20 (24%) in 14 with one, which missed. Its 16 rates of abstraction are off threefold on average, which passed. Its 12 other rates are off twentyfold, and their changes between like cases by 106%, which missed. The worst are its only two of transition metals: Ti(NMe2)4 with NH3 is ten million times too slow, for no known reason, and Fe(CO)4 with H2, which changes spin, 20,000 times too fast. Its 20 activation energies are off by 7 kJ/mol (42%), which missed. In that order CCSD(T), which lacks that Ti case, is off by 6%, 16%, elevenfold, eightfold and 21%. Four more cases have no calculated rate. Nearly all the rates are of silanes and germanes, and none is of Mo, W, Ru, Rh or Ir, nor of an exchange between centres, a silylation, an addition to an oxo or a transfer of O.", "In 47 random cases with a rate, most of them small, a separate search from other random starts gave one over ten times higher in 1 (2%), by 300,000 times, and over ten times lower in 2.", "DFT refines only the potential's lowest saddle for a stage, unless that fails. "], "molecules": {"W(CH3)6": {"spin": "singlet", "reacting_bonds": ["W–C 2.13 Å, order 1.09"], "charges_e": ["W +0.64"], "dipole_D": 1.19, "symmetry_number": 3}, "HCl": {"spin": "singlet", "reacting_bonds": ["H–Cl 1.28 Å, order 0.99"], "dipole_D": 1.26, "symmetry_number": 1}, "W(CH3)5Cl": {"spin": "singlet", "reacting_bonds": ["W–Cl 2.32 Å, order 1.06"], "charges_e": ["W +0.63"], "dipole_D": 1.7, "symmetry_number": 1}, "CH4": {"spin": "singlet", "reacting_bonds": ["H–C 1.10 Å, order 1.00"], "dipole_D": 0.0, "symmetry_number": 12}}, "reaction_enthalpy_at_298_K_kJ_mol": {"ωB97M-V": -153.0, "PW6B95-D3(BJ)": -161.4, "PBE0-D3(BJ)": -156.5, "r²SCAN-D4": -161.4, "CCSD(T)": -153.2, "range": "8.4 kJ/mol, 5% of their mean size", "signs": "agree"}, "of_which_zero_point_kJ_mol": 11.2, "reaction_entropy_at_298_K_J_mol_K": -3.5, "ωB97M-V_reaction_free_energy_at_1_bar_kJ_mol": {"100 °C": -151.5, "200 °C": -150.7, "300 °C": -149.6, "400 °C": -148.3}, "paths": [{"whole_spin": "singlet", "tries": 128, "path": "The lowest found. A lower one may exist.", "stages": [{"saddle_between": "the reactants' complex and the products' complex, by descents on the potential, whose saddle is like this one", "imaginary_mode_cm-1": "341i", "enthalpy_over_the_free_reactants_at_298_K_kJ_mol": {"ωB97M-V": 29.5, "PW6B95-D3(BJ)": 25.5, "PBE0-D3(BJ)": 25.8, "r²SCAN-D4": 21.0, "range": "8.5 kJ/mol, 33% of their mean size", "signs": "agree"}, "of_which_zero_point_kJ_mol": 9.0, "entropy_at_298_K_J_mol_K": -164.9, "parting": ["W–C 2.31 Å, order 0.82", "H–Cl 1.39 Å, order 0.69"], "forming": ["W–Cl 2.84 Å, order 0.39", "H–C 1.64 Å, order 0.18"], "charge_on_the_first_reactants_atoms_e": -0.03, "structure_Å": "W 0.00 0.00 0.00; C 0.40 -2.09 -0.33; H 0.16 -2.31 -1.39; H 1.44 -2.39 -0.14; H -0.27 -2.69 0.30; C -1.17 0.76 1.61; H -1.84 1.51 1.15; H -0.62 1.24 2.42; H -1.79 -0.05 2.02; C 1.21 -0.59 1.74; H 1.46 0.25 2.39; H 2.12 -1.16 1.53; H 0.51 -1.25 2.29; C 2.12 0.00 -0.92; H 2.65 0.90 -1.29; H 2.86 -0.63 -0.39; H 1.82 -0.52 -1.84; C -1.89 -0.78 -0.66; H -2.59 0.07 -0.69; H -1.84 -1.22 -1.66; H -2.31 -1.54 0.03; C -0.15 1.33 -1.66; H -0.36 0.69 -2.54; H 0.66 2.03 -1.90; H -1.06 1.91 -1.45; Cl 1.34 2.38 0.77; H 1.81 1.31 0.03"}]}], "rates": {"°C": [100, 200, 300, 400], "log10_rate_constant_cm3_per_molecule_and_s": {"ωB97M-V": [-19.1, -18.0, -17.3, -16.7], "PW6B95-D3(BJ)": [-18.5, -17.6, -16.9, -16.4], "PBE0-D3(BJ)": [-18.6, -17.6, -16.9, -16.5], "r²SCAN-D4": [-17.9, -17.1, -16.5, -16.1], "range": [1.2, 0.9, 0.8, 0.6]}, "ωB97M-V_log10_chance_per_collision": [-9.7, -8.7, -8.0, -7.5], "ωB97M-V_limited_at_300_°C_by": "a saddle", "ωB97M-V_tunnelling_factor_at_the_highest_saddle": [1.1, 1.0, 1.0, 1.0]}, "run_times": ["search over shapes, conformers and spins, with the learned potential OrbMol-v2 (25 atoms): 59 s on 16 vCPUs (Intel Xeon).", "ωB97X-D3(BJ) relaxations and vibrations, and single points in four functionals, in PySCF, 2 runs (22 to 25 atoms): 1,508 to 1,721 s each on 8 vCPUs (AMD EPYC).", "search over shapes, conformers and spins, with the learned potential OrbMol-v2, 3 runs (2 to 22 atoms): 9 to 93 s each on 4 vCPUs (AMD EPYC, Intel Xeon).", "ωB97X-D3(BJ) relaxations and vibrations, and single points in four functionals, in PySCF, 2 runs (2 to 5 atoms): 8 to 15 s each on 4 vCPUs (AMD EPYC).", "search for a reaction's path, with the learned potential OrbMol-v2, 2 runs (27 atoms): 1,086 to 1,250 s each on 16 vCPUs (AMD EPYC).", "ωB97X-D3(BJ) saddle search and vibrations, and single points in four functionals, in PySCF (27 atoms): 2,518 s on 8 vCPUs (AMD EPYC).", "CCSD(T) in a triple-zeta basis, and MP2 in that and a quadruple-zeta one, in PySCF, 2 runs (22 to 25 atoms): 4,880 to 7,161 s each on 32 vCPUs (Intel Xeon).", "CCSD(T) in a triple-zeta basis, and MP2 in that and a quadruple-zeta one, in PySCF, 2 runs (2 to 5 atoms): 4 to 7 s each on 4 vCPUs (AMD EPYC)."]}